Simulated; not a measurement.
{"series": "Competing phases: perovskite ATiO₃ with 4 Sr for A and 4 Zr for Ti in 8 formula units, with its cations in a quasi-random order, stress-free", "what_changes": "A", "about": "These values are gathered from the members' own records, and the series may have further members that aren't given here. A pair of members is compared in the methods that have both. The methods disagree on it if two put it in opposite orders, each by more than any stated margin, and it's otherwise too close to tell if one is within that margin. Signs are counted likewise. A percentage is null where the mean size is within the margin. Agreement between methods doesn't show that they're right.", "quantities": [{"quantity": "its energy over the compounds into which it could split, in meV per formula unit", "methods_and_checks": ["DFT in VASP at 0 K, in small ordered cells, from structures that the learned potential PET-MAD proposed. Each functional has its own relaxations, but for HSE06, which is on the r²SCAN+rVV10 structures. For such cells it has no check against measurements. A doped cell is one arrangement in one shape of cell, either of which can decide the sign of a change."], "members": [{"member": "Ba", "note": "As the cell repeats, its added Sr and Zr atoms form an endless network of sites under 4 Å apart.", "r²SCAN+rVV10": 46.5, "PBEsol": 57.4, "LDA": 70.3, "HSE06": 36.7}, {"member": "Ca", "note": "As the cell repeats, its added Sr and Zr atoms form an endless network of sites under 4 Å apart. ", "r²SCAN+rVV10": 127.7, "PBEsol": 114.1, "LDA": 130.7, "HSE06": 120.3}], "agreement": {"margin": 1.5, "all methods": {"on_each_member's_sign": {"agree": 2, "disagree": 0}, "on_each_pair's_order": {"agree": 1, "disagree": 0}}, "PBEsol against r²SCAN+rVV10": {"on_each_member's_sign": {"agree": 2, "disagree": 0}, "on_each_pair's_order": {"agree": 1, "disagree": 0}, "mean_difference": -1.35, "mean_absolute_difference_as_percent_of_the_mean_size": 14.1, "mean_absolute_difference_in_changes_between_members_as_percent_of_their_mean_size": 30.2}, "LDA against r²SCAN+rVV10": {"on_each_member's_sign": {"agree": 2, "disagree": 0}, "on_each_pair's_order": {"agree": 1, "disagree": 0}, "mean_difference": 13.4, "mean_absolute_difference_as_percent_of_the_mean_size": 15.4, "mean_absolute_difference_in_changes_between_members_as_percent_of_their_mean_size": 25.6}, "HSE06 against r²SCAN+rVV10": {"on_each_member's_sign": {"agree": 2, "disagree": 0}, "on_each_pair's_order": {"agree": 1, "disagree": 0}, "mean_difference": -8.6, "mean_absolute_difference_as_percent_of_the_mean_size": 9.9, "mean_absolute_difference_in_changes_between_members_as_percent_of_their_mean_size": 3.0}}}]}